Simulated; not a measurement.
{"series": "Paramagnetic pairs with a vacancy of O in quartz-type GeO₂, at the charge 0", "what_changes": "its partner (a small v is a vacancy)", "about": "These values are gathered from the members' own records, and the series may have further members that aren't given here. A pair of members is compared in the methods that have both. The methods disagree on it if two put it in opposite orders, each by more than any stated margin, and it's otherwise too close to tell if one is within that margin. Signs are counted likewise. A percentage is null where the mean size is within the margin. Agreement between methods doesn't show that they're right.", "quantities": [{"quantity": "the principal hyperfine coupling of ⁷³Ge, for the shell and along the axis where it's largest in HSE06, in MHz", "methods_and_checks": ["These are calculated by DFT in VASP, in HSE06, a dielectric-dependent PBE0, r²SCAN and PBEsol, all at HSE06's static structure, with no spin–orbit coupling. Even in the hybrids, a small isotropic part can be off by tens of per cent or more for that reason, as each record's tests on radicals show. Each cell has one k-point. For the same spin density a coupling goes as 1/S. Against measured couplings, HSE06's median error in size was 7% for nuclei other than transition-metal guests' own, which passed our check, and 39% for those, which missed it: d³ and d⁵ ions were too small, and the d⁷ and d⁸ ions of Co, Ni and Cu too large."], "members": [{"member": "Al_Ge, S = 1/2", "HSE06": -690.0, "DD-PBE0": -706.0, "r²SCAN": -671.0, "PBEsol": -636.0}, {"member": "F_O, S = 1/2", "note": "never the lowest charge", "HSE06": -564.0, "DD-PBE0": -577.0, "r²SCAN": -554.0, "PBEsol": -523.0}, {"member": "H_i, S = 1/2", "note": "never the lowest charge", "HSE06": -704.0, "DD-PBE0": -729.0, "r²SCAN": -682.0, "PBEsol": -626.0}, {"member": "Y_Ge, S = 1/2", "note": "never the lowest charge", "HSE06": -745.0, "DD-PBE0": -766.0, "r²SCAN": -723.0, "PBEsol": -673.0}], "agreement": {"margin": 1.0, "all methods": {"on_each_member's_sign": {"agree": 4, "disagree": 0}, "on_each_pair's_order": {"agree": 5, "disagree": 1}}, "DD-PBE0 against HSE06": {"on_each_member's_sign": {"agree": 4, "disagree": 0}, "on_each_pair's_order": {"agree": 6, "disagree": 0}, "mean_difference": -18.8, "mean_absolute_difference_as_percent_of_the_mean_size": 2.8, "mean_absolute_difference_in_changes_between_members_as_percent_of_their_mean_size": 7.4}, "r²SCAN against HSE06": {"on_each_member's_sign": {"agree": 4, "disagree": 0}, "on_each_pair's_order": {"agree": 6, "disagree": 0}, "mean_difference": 18.2, "mean_absolute_difference_as_percent_of_the_mean_size": 2.7, "mean_absolute_difference_in_changes_between_members_as_percent_of_their_mean_size": 7.0}, "PBEsol against HSE06": {"on_each_member's_sign": {"agree": 4, "disagree": 0}, "on_each_pair's_order": {"agree": 5, "disagree": 1}, "mean_difference": 61.2, "mean_absolute_difference_as_percent_of_the_mean_size": 9.1, "mean_absolute_difference_in_changes_between_members_as_percent_of_their_mean_size": 23.2}}}, {"quantity": "the principal hyperfine coupling of ¹⁷O, for the shell and along the axis where it's largest in HSE06, in MHz", "methods_and_checks": ["These are calculated by DFT in VASP, in HSE06, a dielectric-dependent PBE0, r²SCAN and PBEsol, all at HSE06's static structure, with no spin–orbit coupling. Even in the hybrids, a small isotropic part can be off by tens of per cent or more for that reason, as each record's tests on radicals show. Each cell has one k-point. For the same spin density a coupling goes as 1/S. Against measured couplings, HSE06's median error in size was 7% for nuclei other than transition-metal guests' own, which passed our check, and 39% for those, which missed it: d³ and d⁵ ions were too small, and the d⁷ and d⁸ ions of Co, Ni and Cu too large."], "members": [{"member": "Al_Ge, S = 1/2", "HSE06": -129.0, "DD-PBE0": -129.0, "r²SCAN": -133.0, "PBEsol": -129.0}, {"member": "F_O, S = 1/2", "note": "never the lowest charge", "HSE06": -83.0, "DD-PBE0": -83.7, "r²SCAN": -87.3, "PBEsol": -81.7}, {"member": "H_i, S = 1/2", "note": "never the lowest charge", "HSE06": -136.0, "DD-PBE0": -139.0, "r²SCAN": -139.0, "PBEsol": -127.0}, {"member": "Y_Ge, S = 1/2", "note": "never the lowest charge", "HSE06": -123.0, "DD-PBE0": -125.0, "r²SCAN": -129.0, "PBEsol": -120.0}], "agreement": {"margin": 1.0, "all methods": {"on_each_member's_sign": {"agree": 4, "disagree": 0}, "on_each_pair's_order": {"agree": 5, "disagree": 1}}, "DD-PBE0 against HSE06": {"on_each_member's_sign": {"agree": 4, "disagree": 0}, "on_each_pair's_order": {"agree": 6, "disagree": 0}, "mean_difference": -1.43, "mean_absolute_difference_as_percent_of_the_mean_size": 1.2, "mean_absolute_difference_in_changes_between_members_as_percent_of_their_mean_size": 6.2}, "r²SCAN against HSE06": {"on_each_member's_sign": {"agree": 4, "disagree": 0}, "on_each_pair's_order": {"agree": 6, "disagree": 0}, "mean_difference": -4.32, "mean_absolute_difference_as_percent_of_the_mean_size": 3.7, "mean_absolute_difference_in_changes_between_members_as_percent_of_their_mean_size": 5.6}, "PBEsol against HSE06": {"on_each_member's_sign": {"agree": 4, "disagree": 0}, "on_each_pair's_order": {"agree": 5, "disagree": 1}, "mean_difference": 3.32, "mean_absolute_difference_as_percent_of_the_mean_size": 2.8, "mean_absolute_difference_in_changes_between_members_as_percent_of_their_mean_size": 17.4}}}]}